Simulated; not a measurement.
{"material": "Fm-3m Pt(100) on Fd-3m Co₃O₄(100)", "family": "metals on semiconductors and insulators", "design": {"substrate": "Co3O4", "film": "Pt", "fit": 1}, "method": "One abrupt interface between two stoichiometric slabs in vacuum, at 0 K, with the film strained to the substrate. Indices are on the axes of each space group's standard setting. Each crystal was relaxed beforehand in r²SCAN+rVV10 in VASP. The learned potential PET-MAD ranked its faces and endings, and with D3 chose the arrangement, and but for magnetic metals and some other magnets set the film's thinning and inner displacements and each slab's far face, which DFT holds as they are. r²SCAN+rVV10 in our DFT code (PAW, 480 eV, dipole correction) relaxed up to 6 Å on each side of the interface, and the same atoms of each slab alone, for up to three pairs of endings. The values are those of the pair with the highest work of separation less the cost of its two cuts, which is the potential's less what the bare slabs gain in DFT. Band edges are those of the unstrained bulk crystals in HSE06, plus any spin–orbit shift from r²SCAN in VASP, lined up by the atoms' potentials in each slab's middle, and followed to the interface along any field there.", "check_against_measurements": {"summary": "The barriers were compared with published measurements on 249 pairs, whatever face was measured and with a pair's two barriers related by its measured gap, and were 0.45 eV off for electrons and 0.53 for holes (root mean square), with the largest misses on wide gaps. Their differences between two substrates under one metal beat predicting none, though for electrons only narrowly without the gaps of over 5 eV, but those between two metals on one substrate didn't: they were 0.44 eV off against 0.38, though 70% of those measured at 0.2 eV or more had the right sign. The works were compared with those of 62 pairs, mostly from liquid drops on ceramics or glass and then raised by 28% (the median by which the solid metals' calculated surface energies exceed their liquids' measured surface tensions), and were 0.76 J/m² too high on average, most of all on nitrides, SiC and diamond, and their differences were worse than predicting none (1.04 against 0.54 J/m²). The dipole is unchecked. Where two metals' barriers were calculated to differ by 0.65 eV or more, the measured difference was typically a third of that, so a ranking of metals is the calculation's, and may not hold in real contacts. The 25 electron barriers that were calculated at 0.6 eV or less, with 1.5 eV or more for holes, were 0.5 eV too low on average. About a fifth of the library was added after this comparison: most of its magnets, ordered alloys and semimetals, every crystal of over 24 atoms, and those with Pr, Nd or a noble gas. Eleven electron barriers with those metals, seven of them Cr's, were then 0.77 eV off, or 0.43 without Cr on BN, which was 2.2 eV too low. Three more were stopped unfinished.", "properties": {"electron barrier": {"bar": "missed, with an error in a change of substrate of 0.63 eV, against a bar of 0.40 and 1.31 for predicting no change", "least_change_taken_as_resolved": "0.65 eV"}, "hole barrier": {"bar": "missed, with an error in a change of substrate of 0.80 eV, against a bar of 0.40 and 1.71 for predicting no change", "least_change_taken_as_resolved": "0.8 eV"}}, "failed": {"a barrier's change between two metals on one substrate": "an error of 0.44 eV, against a bar of 0.40 and 0.38 for predicting no change", "work of separation": "an error in a change of 1.04 J/m², against a bar of 0.45 and 0.54 for predicting no change"}}, "known_limit": "Against measurements of liquid metals on crystals with a gap, this method's works of separation did worse than predicting no change. They are those of ideal, clean faces, and can be many times the measured ones, above all on diamond, SiC and nitrides. Our DFT code often warns that a k-mesh, which is shifted off Γ, lacks the crystal's symmetry. For 107 bulk crystals with that warning, the HSE06 gaps were within 0.1 eV of VASP's. Its effect on the slabs is untested.", "warnings": ["HSE06 can miss a magnet's gap by over 1 eV. It makes those of iron(III)'s and chromium(III)'s oxides too wide, and those of manganese(II)'s compounds too narrow.", "Nothing tests how far the two crystals would react in time, or whether this interface could be grown. Other faces, endings or oxygen contents can give very different values."], "caution": "Some of these results are doubtful; see the notes after them.", "substrate": {"formula": "Co3O4", "space_group": "Fd-3m", "lattice_lengths_A": [8.024, 8.024, 8.024], "face": "(100)", "cells_in_the_ending": 1, "outer_planes_before_relaxing": "CoO₂, Co at 1.1 Å, Co₂O₄ at 2.1 Å (the cut goes through a plane of Co₂O₄, and leaves it partly filled, with CoO₂)", "on_the_relaxed_bare_face": "each element's outermost atom lies at a depth of 0.0 Å for O and 0.3 Å for Co", "space_group_note": "The group is that without the spins. The cell was relaxed in a magnetic order of lower symmetry.", "hse06_gap_eV": 3.2, "r2scan_rvv10_gap_without_spin_orbit_coupling_eV": 1.04, "spin_orbit_coupling_included": false, "bare_ionisation_energy_eV": 7.34, "bare_electron_affinity_eV": 4.14}, "film": {"formula": "Pt", "space_group": "Fm-3m", "lattice_lengths_A": [3.935, 3.935, 3.935], "face": "(100)", "cells_in_the_ending": 1, "outer_planes_before_relaxing": "Pt, Pt at 2.0 Å", "note": "The lattice lengths are the unstrained crystal's, and the bare levels the strained film's.", "bare_work_function_eV": 5.8}, "fit": "4 cells of Pt(100) on 1 of Co₃O₄(100), with [01-1] along [011], in 32.2 Å² and 101 atoms; the film is strained by +1.9% and +1.9% in the plane and −3.3% along its normal", "values": {"electron_barrier_eV": 1.47, "hole_barrier_eV": 1.74, "work_of_separation_J_per_m2": 2.57, "shortest_distance_across_A": 1.96, "interface_dipole_eV": 0.19}, "standard_errors": {}, "definitions": {"electron_barrier_eV": "The substrate's conduction edge less the Fermi level.", "hole_barrier_eV": "The Fermi level less the substrate's valence edge.", "work_of_separation_J_per_m2": "The energy to part the interface into two relaxed slabs, with the film still strained.", "shortest_distance_across_A": "The shortest distance between an atom of the substrate and one of the film.", "interface_dipole_eV": "How far joining raises the film's levels against the substrate's, from where a common vacuum level puts them."}, "search": ["the learned potential PET-MAD, with D3's dispersion, relaxed 32 placings, and has a work of separation of 2.74 J/m² for this one", "Co₃O₄ ends, before relaxing and in one cell of its face, in CoO₂, Co at 1.1 Å, Co₂O₄ at 2.1 Å (the cut goes through a plane of Co₂O₄, and leaves it partly filled, with CoO₂)", "the potential has no spin, and was given Ni in place of Co", "in the search, magnetic Co₃O₄ kept its bulk's structure throughout"], "other_endings": [], "bonding": "shortest distance across 1.96 Å (Pt–O, the film's atom first); contacts within 1.17 times their covalent radii and 0.7 Å of both atoms' shortest: Pt–O 6.2 per nm² at 1.96–1.97 Å, Pt–Co 12.4 per nm² at 2.56–2.85 Å", "magnetism": ["bulk Co₃O₄ is antiferromagnetic, with 2.5 µB on Co, which came lowest from 2 collinear starts in VASP's r²SCAN before it was relaxed, by 16 meV for each magnetic atom; longer and non-collinear orders weren't tried, and the real crystal's may differ", "in our DFT code's spheres, which differ from VASP's, its magnetic atoms nearest the interface have 2.3 µB on Co, against 2.3 µB on Co at the bare face; inside the slab they have 2.3 µB on Co", "Co₃O₄'s cells are counted as magnetic ones, and its slab's moments needn't cancel", "with spins started as in the bulk, the joined cell has −6.0 µB, and its parts −3.0"], "moments_of_the_structures_atoms_bohr_magnetons": [-0.35, 2.22, 0.23, -2.52, 0.03, 0.13, -0.05, -0.13, -0.08, -0.08, 2.31, -0.06, -0.06, 0.01, 0.0, 0.04, 0.05, -2.33, 0.05, 0.05, -0.0, -0.0, -0.05, -0.05, 2.33, -0.05, -0.05, 0.0, -0.0, 0.05, 0.05, -2.33, 0.05, 0.05, -0.0, -0.0, -0.05, -0.05, 2.33, -0.05, -0.05, -0.0, -0.0, 0.05, 0.05, -2.33, 0.05, 0.05, -0.0, -0.0, -0.05, -0.05, 2.33, -0.05, -0.05, -0.0, -0.0, 0.05, 0.05, -2.34, 0.05, 0.05, -0.01, 0.0, -0.05, -0.05, 2.29, -0.05, -0.05, -0.01, 0.04, 0.02, 0.12, -2.32, -0.13, -1.35, -0.13, -0.13, -0.16, -0.24, -0.15, -0.08, -0.16, -0.13, -0.17, -0.23, -0.16, -0.13, -0.07, -0.13, -0.16, -0.23, -0.17, -0.09, -0.03, -0.12, -0.18, -0.24, -0.17, -0.12, -0.17], "structure": {"cell_A": [[5.674, 0.0, 0.0], [0.0, 5.674, 0.0], [0.0, 0.0, 48.0]], "symbols": "O Co O Co O O Co Co O O Co O O Co Co O O Co O O Co Co O O Co O O Co Co O O Co O O Co Co O O Co O O Co Co O O Co O O Co Co O O Co O O Co Co O O Co O O Co Co O O Co O O Co Co O O Co O Co O Pt Pt Pt Pt Pt Pt Pt Pt Pt Pt Pt Pt Pt Pt Pt Pt Pt Pt Pt Pt Pt Pt Pt Pt", "substrate_atoms": 77, "positions_from_the_learned_potential_A": [[4.11, 5.67, 7.27], [2.84, 1.42, 7.37], [1.56, 2.84, 7.48], [-0.0, 5.67, 8.38], [2.84, 4.11, 9.28], [2.84, 1.56, 9.28], [1.42, 2.84, 9.38], [4.26, 2.84, 9.38], [-0.0, 1.56, 9.48], [-0.0, 4.11, 9.48], [2.84, 5.67, 10.38], [4.4, 2.84, 11.28], [1.27, 2.84, 11.28], [0.0, 4.26, 11.38], [5.67, 1.42, 11.38], [1.27, 5.67, 11.49], [4.4, 5.67, 11.49], [2.84, 2.84, 12.39], [0.0, 1.27, 13.29], [0.0, 4.4, 13.29], [4.26, 5.67, 13.39], [1.42, -0.0, 13.39], [2.84, 4.4, 13.49], [2.84, 1.27, 13.49], [0.0, 2.84, 14.39], [1.56, -0.0, 15.29], [4.11, -0.0, 15.29], [2.84, 1.42, 15.4], [2.84, 4.26, 15.4], [4.11, 2.84, 15.5], [1.56, 2.84, 15.5], [5.67, -0.0, 16.4], [2.84, 4.11, 17.3], [2.84, 1.56, 17.3], [1.42, 2.84, 17.4], [4.26, 2.84, 17.4], [0.0, 1.56, 17.51], [0.0, 4.11, 17.51], [2.84, -0.0, 18.41], [4.4, 2.84, 19.31], [1.27, 2.84, 19.31], [-0.0, 4.26, 19.41], [-0.0, 1.42, 19.41], [1.27, -0.0, 19.51], [4.4, -0.0, 19.51], [2.84, 2.84, 20.41], [0.0, 1.27, 21.31], [0.0, 4.4, 21.31], [4.26, 5.67, 21.41], [1.42, -0.0, 21.41], [2.84, 4.4, 21.52], [2.84, 1.27, 21.52], [0.0, 2.84, 22.42], [1.56, -0.0, 23.32], [4.11, 5.67, 23.32], [2.84, 1.42, 23.42], [2.84, 4.26, 23.42], [4.11, 2.84, 23.52], [1.56, 2.84, 23.52], [0.0, 0.0, 24.42], [2.84, 4.11, 25.32], [2.84, 1.56, 25.32], [1.42, 2.84, 25.43], [4.26, 2.84, 25.43], [0.0, 1.56, 25.53], [0.0, 4.11, 25.53], [2.84, 5.67, 26.43], [4.4, 2.84, 27.33], [1.27, 2.84, 27.33], [0.0, 4.26, 27.43], [-0.0, 1.42, 27.43], [1.27, 5.67, 27.54], [4.4, 5.67, 27.54], [2.84, 2.84, 28.44], [0.0, 4.4, 29.34], [1.42, 5.67, 29.44], [2.84, 1.27, 29.54], [4.24, 2.34, 40.73], [2.82, 3.76, 38.88], [4.24, 2.34, 36.98], [2.81, 3.76, 35.08], [4.25, 2.39, 33.14], [2.79, 3.78, 31.14], [1.4, 2.34, 40.73], [5.66, 3.76, 38.88], [1.4, 2.34, 36.98], [5.65, 3.76, 35.09], [1.38, 2.39, 33.16], [5.61, 3.59, 31.12], [4.24, 5.18, 40.73], [2.82, 0.92, 38.88], [4.24, 5.18, 36.98], [2.82, 0.94, 35.08], [4.24, 5.15, 33.19], [2.87, 0.87, 31.42], [1.4, 5.18, 40.73], [5.66, 0.92, 38.88], [1.4, 5.18, 36.98], [5.66, 0.93, 35.08], [1.41, 5.16, 33.19], [5.66, 0.89, 31.33]], "relaxed_positions_A": [[4.11, 5.67, 7.27], [2.84, 1.42, 7.37], [1.56, 2.84, 7.48], [0.0, 5.67, 8.38], [2.84, 4.11, 9.28], [2.84, 1.56, 9.28], [1.42, 2.84, 9.38], [4.26, 2.84, 9.38], [0.0, 1.56, 9.48], [0.0, 4.11, 9.48], [2.84, 5.67, 10.38], [4.4, 2.84, 11.28], [1.27, 2.84, 11.28], [0.0, 4.26, 11.38], [5.67, 1.42, 11.38], [1.27, 5.67, 11.49], [4.4, 5.67, 11.49], [2.84, 2.84, 12.39], [0.0, 1.27, 13.29], [0.0, 4.4, 13.29], [4.26, 5.67, 13.39], [1.42, 0.0, 13.39], [2.84, 4.4, 13.49], [2.84, 1.27, 13.49], [0.0, 2.84, 14.39], [1.56, 0.0, 15.29], [4.11, 0.0, 15.29], [2.84, 1.42, 15.4], [2.84, 4.26, 15.4], [4.11, 2.84, 15.5], [1.56, 2.84, 15.5], [5.67, 0.0, 16.4], [2.84, 4.11, 17.3], [2.84, 1.56, 17.3], [1.42, 2.84, 17.4], [4.26, 2.84, 17.4], [0.0, 1.56, 17.51], [0.0, 4.11, 17.51], [2.84, 0.0, 18.41], [4.4, 2.84, 19.31], [1.27, 2.84, 19.31], [0.0, 4.26, 19.41], [0.0, 1.42, 19.41], [1.27, 0.0, 19.51], [4.4, 0.0, 19.51], [2.84, 2.84, 20.41], [0.0, 1.27, 21.31], [0.0, 4.4, 21.31], [4.26, 5.67, 21.41], [1.42, 0.0, 21.41], [2.84, 4.4, 21.52], [2.84, 1.27, 21.52], [0.0, 2.84, 22.42], [1.56, 0.0, 23.32], [4.11, 5.67, 23.32], [2.84, 1.42, 23.42], [2.84, 4.26, 23.42], [4.11, 2.84, 23.52], [1.56, 2.84, 23.52], [-0.0, -0.0, 24.42], [2.84, 4.1, 25.32], [2.84, 1.57, 25.32], [1.42, 2.84, 25.43], [4.25, 2.84, 25.43], [0.0, 1.58, 25.5], [-0.01, 4.09, 25.52], [2.89, 5.67, 26.44], [4.39, 2.83, 27.36], [1.28, 2.84, 27.33], [-0.02, 4.24, 27.4], [-0.02, 1.38, 27.38], [1.24, 5.66, 27.43], [4.46, 5.66, 27.42], [2.84, 2.89, 28.53], [0.26, 4.34, 29.24], [1.51, 5.57, 29.29], [2.73, 1.18, 29.25], [4.33, 2.35, 40.6], [2.91, 3.77, 38.75], [4.32, 2.35, 36.85], [2.9, 3.77, 34.95], [4.35, 2.38, 33.04], [2.86, 3.77, 31.04], [1.49, 2.35, 40.6], [5.74, 3.77, 38.75], [1.49, 2.35, 36.85], [5.74, 3.77, 34.97], [1.49, 2.37, 33.05], [5.59, 3.59, 31.03], [4.33, 5.19, 40.6], [2.91, 0.93, 38.75], [4.32, 5.18, 36.85], [2.91, 0.94, 34.96], [4.33, 5.18, 33.06], [3.04, 0.91, 31.17], [1.49, 5.19, 40.6], [5.74, 0.93, 38.75], [1.49, 5.18, 36.85], [5.75, 0.93, 34.96], [1.5, 5.17, 33.05], [5.76, 0.9, 31.17]], "largest_force_eV_per_A": 0.072}, "notes_on_the_results": {"warnings": ["Alone, the slab of Co₃O₄ has states deep in its gap, as a face that isn't fully reconstructed does. Its bare levels, the dipole and the work may therefore be far from a real surface's, and so may the line-up where the crystals hardly bond."]}, "run_times": ["structure search with the learned potential PET-MAD and D3 (101 atoms): 120 s on 16 vCPUs (AMD EPYC).", "r²SCAN+rVV10 potentials and edges of a bulk crystal in our DFT code (14 atoms): 15 s on 16 vCPUs (AMD EPYC).", "HSE06 band edges of a bulk crystal in our DFT code (14 atoms): 31 s on 16 vCPUs (AMD EPYC).", "r²SCAN+rVV10 relaxation of a slab in our DFT code, 6 runs (24 to 101 atoms): 49 to 4,659 s each on 16 vCPUs (AMD EPYC, Intel Xeon).", "r²SCAN+rVV10 single point of a slab in our DFT code (101 atoms): 1,791 s on 60 vCPUs (Intel Xeon).", "r²SCAN+rVV10 single point of a slab in our DFT code, 2 runs (24 to 77 atoms): 31 to 687 s each on 16 vCPUs (Intel Xeon)."]}